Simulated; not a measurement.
{"formula": "YRh6Ge3Si", "space_group": "P-6m2", "property": "orbital make-up of the electronic states", "method": {"name": "r²SCAN, with Löwdin's projections of the states", "program": "our DFT code", "known_error": "In our tests on 61 crystals, our DFT code and VASP agreed within 0.05 eV on a centre and 1 point on a share nine times in ten, but another choice of orbitals often changes a share by 10 to 60% of itself, and typically moves a centre by 0.1 eV, or by 0.3 for an early metal's d and 0.7 for a metal's p."}, "notes": ["Our DFT code projects the states on free atoms' orbitals, made orthogonal by Löwdin's method, and our own script averages over energy, so counts and shares are approximate.", "A shell's centre is the mean energy of the middle 80% of its filled states, over all its element's atoms, and its marks are the means around their 10% and 90% points. Its count includes its share of the bonds, so a formally empty shell has one too.", "Energies are from the Fermi level, and states are counted down to −12 eV, or −17 for Y 4d, Ge 4s, Ge 4p and Si 3p. A shell may have gaps between its marks, so its centre is a mean and needn't be a level. Weight in a distant band can pull a mark far out, and the centre too.", "Densities of states are of both spins, and are converged to about 5%, except beside narrow peaks and in dips. Those at the Fermi level are averaged over about 0.1 eV, so beside a steep edge they take in its tail.", "The rest of the states lies in shells that aren't named, such as most elements' outer s, or in no orbital, as between the atoms. Most metals' empty p shells aren't projected on, so their neighbours' counts and shares take in part of that weight.", "The d shell of Y is wide enough to take in part of the neighbours' states, so its weight in the filled states and at the Fermi level can be too high."], "structure": {"cell": {"a": 7.101, "c": 3.798}, "sites": [["Y", "1a", 0, 0, 0], ["Rh", "3j", 0.5306, 0.4694, 0], ["Rh", "3k", 0.2023, 0.7977, 0.5], ["Ge", "3k", 0.8032, 0.1968, 0.5], ["Si", "1c", "1/3", "2/3", 0]], "relaxed_in": "r²SCAN", "starting_structure": "a guess, made by putting other elements into another crystal's structure, and relaxing or resizing it with learned potentials"}, "values": {"filled_shells": {"Y 4d": {"electrons_per_atom": 2.0, "centre_eV": -2.95, "lower_mark_eV": -7.8, "upper_mark_eV": -0.7}, "Rh 4d": {"electrons_per_atom": 8.4, "centre_eV": -2.81, "lower_mark_eV": -5.2, "upper_mark_eV": -1.0}, "Ge 4s": {"electrons_per_atom": 1.3, "centre_eV": -9.45, "lower_mark_eV": -11.3, "upper_mark_eV": -4.6}, "Ge 4p": {"electrons_per_atom": 2.7, "centre_eV": -4.02, "lower_mark_eV": -6.7, "upper_mark_eV": -1.3}, "Si 3p": {"electrons_per_atom": 2.6, "centre_eV": -4.65, "lower_mark_eV": -6.2, "upper_mark_eV": -1.7}}, "states_at_the_fermi_level_per_eV_per_atom": 0.35, "mean_states_per_eV_per_atom_in_ranges_from_the_fermi_level": {"−1.5 to 0 eV": 0.83, "−0.3 to 0 eV": 0.43, "0 to 0.3 eV": 0.3, "0 to 1.5 eV": 0.37}, "shares_at_the_fermi_level_percent": {"Rh 4d": 67, "Ge 4p": 11, "Y 4d": 8, "Si 3p": 3, "Ge 4s": 3, "the rest": 7}, "states_at_the_fermi_level_per_eV_per_atom_of_its_element": {"Y 4d": 0.32, "Rh 4d": 0.43, "Ge 4s": 0.035, "Ge 4p": 0.14, "Si 3p": 0.13}}, "ground_state": {"method": "r²SCAN", "program": "our DFT code", "energy_above_hull_meV_per_atom": 0, "magnetic_order": "none"}, "notes_on_the_results": {"notes": ["Within 1.5 eV of the Fermi level the density of states, per eV and atom and averaged over about 0.1 eV, is highest (1.74) at −1.45 eV. It stays above half of that from −2.43 to −0.98 eV, which reaches beyond those 1.5 eV. Within 1.5 eV of the Fermi level it is lowest (0.28) at +1.40 eV."]}, "run_times": {"this_property": ["Our DFT code, r²SCAN single point with density of states (11 atoms, 324 k-points, 2,057-point k-mesh for the density of states): 33 s on 16 vCPUs (AMD EPYC)."]}}